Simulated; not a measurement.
{"series": "Clusters of 5 atoms on Si(100)-(2×1), with one H on each dimer atom", "what_changes": "the metal", "about": "These values are gathered from the members' own records, and the series may have further members that aren't given here. A pair of members is compared in the methods that have both. The methods disagree on it if two put it in opposite orders, each by more than any stated margin, and it's otherwise too close to tell if one is within that margin. Signs are counted likewise. A percentage is null where the mean size is within the margin. Agreement between methods doesn't show that they're right.", "quantities": [{"quantity": "heaped less flat, for the whole cluster (positive if flat is lower), in eV", "methods_and_checks": ["Slab DFT in our DFT code, on the lowest flat and heaped clusters that a search with learned potentials and DFT found. Each semilocal method relaxed those, and any hybrid's or VASP's values are single points. A positive binding is a gain. One that breaks or much stretches a bond of the slab counts as reacted, and is used only where no other was found, or where most clusters react. A cluster is heaped if an atom sits on top of others, or stands over 1.2 Å above one and clearly further from the slab, so an upright one counts. Any other is called flat, and can be tilted, puckered or even three-dimensional. Either may be a saddle. This method missed our own marks against measurements. In r²SCAN+rVV10, dimers' binding on metals had a median error of 47% (0.09 eV; always guessing the measured median gives 34%), too strong in 6 of 14, with the right sign in 10 of 11 changes over 0.1 eV. Lone atoms' binding, nearly all on metals, had a median error of 26% (0.53 eV; always guessing the measured median gives 15%), too strong in 21 of 26, with the right sign in 48 of 62 changes over 0.1 eV. Whether the flat cluster of six is the lower gave the observed wetting in 50 of 59 pairs, and wrongly said 'wets' in 9 and 'does not wet' in 0, while guessing that metals alone are wetted gets 50. No nitride, silica or passivated face was among these. The search can miss a form's lowest cluster, and the slab, its mesh or a sheet's cell can be too small. A search of twice the effort from another seed, on 25 random pairs whose surface mostly stays intact, ended over 0.1 eV lower for 8 of 129 structures and as much higher for 1 (by at most 1.2 eV, or 11% of that one's binding against free atoms). It found 6 forms that the first hadn't, and missed 3. With a denser mesh (and a metal one layer thicker) or a wider sheet, the binding per atom of 12 clusters of four against free atoms moved by at most 0.09 eV (2%). Heaped less flat moved by at most 0.11 eV (10% of its mean size), but for one case whose new search missed the lowest heap, by 2.0 eV."], "members": [{"member": "Ag", "note": "Its own record lists doubts.", "r²SCAN+rVV10": 0.28, "PBEsol": 0.49, "rev-vdW-DF2": 0.07}, {"member": "Bi", "note": "Its flat form's atoms differ in height by 2.1 Å, so that form isn't a level layer. Its own record lists doubts.", "r²SCAN+rVV10": -1.07, "PBEsol": -1.07, "rev-vdW-DF2": -0.96}, {"member": "Cu", "note": "A reacted structure lies 1.2 eV lower in r²SCAN+rVV10. In PBEsol a structure is from another search. Its own record lists doubts.", "r²SCAN+rVV10": 0.18, "PBEsol": 0.22, "rev-vdW-DF2": 0.09}, {"member": "In", "note": "Its flat form's atoms differ in height by 1.1 Å, so that form isn't a level layer. A reacted structure lies 0.3 eV lower in r²SCAN+rVV10. Its own record lists doubts.", "r²SCAN+rVV10": -0.07, "PBEsol": 0.14}, {"member": "Sb", "note": "Its flat form's atoms differ in height by 1.0 Å, so that form isn't a level layer. Its own record lists doubts.", "r²SCAN+rVV10": -1.08, "PBEsol": -1.19, "rev-vdW-DF2": -0.93}, {"member": "Sn", "note": "Its flat form's atoms differ in height by 0.9 Å, so that form isn't a level layer. A reacted structure lies 0.6 eV lower in r²SCAN+rVV10. Its own record lists doubts.", "r²SCAN+rVV10": -0.97, "PBEsol": -1.18, "rev-vdW-DF2": -0.96}, {"member": "Zn", "note": "Its own record lists doubts.", "r²SCAN+rVV10": -0.17, "PBEsol": 0.29}], "agreement": {"margin": 0.05, "all methods": {"on_each_member's_sign": {"agree": 5, "disagree": 2}, "on_each_pair's_order": {"agree": 15, "disagree": 3, "too_close_to_tell": 3}}, "PBEsol against r²SCAN+rVV10": {"on_each_member's_sign": {"agree": 5, "disagree": 2}, "on_each_pair's_order": {"agree": 16, "disagree": 3, "too_close_to_tell": 2}, "mean_difference": 0.0857, "mean_absolute_difference_as_percent_of_the_mean_size": 32.5, "mean_absolute_difference_in_changes_between_members_as_percent_of_their_mean_size": 38.2}, "rev-vdW-DF2 against r²SCAN+rVV10": {"on_each_member's_sign": {"agree": 5, "disagree": 0}, "on_each_pair's_order": {"agree": 6, "disagree": 0, "too_close_to_tell": 4}, "mean_difference": -0.006, "mean_absolute_difference_as_percent_of_the_mean_size": 15.9, "mean_absolute_difference_in_changes_between_members_as_percent_of_their_mean_size": 23.2}}}, {"quantity": "binding per atom, against lone adatoms, in eV", "methods_and_checks": ["Slab DFT in our DFT code, on the lowest flat and heaped clusters that a search with learned potentials and DFT found. Each semilocal method relaxed those, and any hybrid's or VASP's values are single points. A positive binding is a gain. One that breaks or much stretches a bond of the slab counts as reacted, and is used only where no other was found, or where most clusters react. A cluster is heaped if an atom sits on top of others, or stands over 1.2 Å above one and clearly further from the slab, so an upright one counts. Any other is called flat, and can be tilted, puckered or even three-dimensional. Either may be a saddle. This method missed our own marks against measurements. In r²SCAN+rVV10, dimers' binding on metals had a median error of 47% (0.09 eV; always guessing the measured median gives 34%), too strong in 6 of 14, with the right sign in 10 of 11 changes over 0.1 eV. Lone atoms' binding, nearly all on metals, had a median error of 26% (0.53 eV; always guessing the measured median gives 15%), too strong in 21 of 26, with the right sign in 48 of 62 changes over 0.1 eV. Whether the flat cluster of six is the lower gave the observed wetting in 50 of 59 pairs, and wrongly said 'wets' in 9 and 'does not wet' in 0, while guessing that metals alone are wetted gets 50. No nitride, silica or passivated face was among these. The search can miss a form's lowest cluster, and the slab, its mesh or a sheet's cell can be too small. A search of twice the effort from another seed, on 25 random pairs whose surface mostly stays intact, ended over 0.1 eV lower for 8 of 129 structures and as much higher for 1 (by at most 1.2 eV, or 11% of that one's binding against free atoms). It found 6 forms that the first hadn't, and missed 3. With a denser mesh (and a metal one layer thicker) or a wider sheet, the binding per atom of 12 clusters of four against free atoms moved by at most 0.09 eV (2%). Heaped less flat moved by at most 0.11 eV (10% of its mean size), but for one case whose new search missed the lowest heap, by 2.0 eV."], "members": [{"member": "Ag", "note": "Its own record lists doubts.", "r²SCAN+rVV10": 0.67, "PBEsol": 0.52, "rev-vdW-DF2": 0.6}, {"member": "Bi", "note": "Its flat form's atoms differ in height by 2.1 Å, so that form isn't a level layer. Its own record lists doubts.", "r²SCAN+rVV10": 1.71, "PBEsol": 1.9, "rev-vdW-DF2": 1.94}, {"member": "Cu", "note": "In r²SCAN+rVV10 the lone adatom has sunk into the surface, while 5 of the 5 atoms of the cluster that the energies use lie over 1.5 Å higher. So its bindings against lone adatoms include the cost of bringing those up, and don't say how atoms bind when they meet on top of the surface. A reacted structure lies 1.2 eV lower in r²SCAN+rVV10. In PBEsol a structure is from another search. Its own record lists doubts.", "r²SCAN+rVV10": 0.6, "PBEsol": 0.41, "rev-vdW-DF2": 0.64}, {"member": "In", "note": "Its flat form's atoms differ in height by 1.1 Å, so that form isn't a level layer. A reacted structure lies 0.3 eV lower in r²SCAN+rVV10. Its own record lists doubts.", "r²SCAN+rVV10": 0.54, "PBEsol": 0.34, "rev-vdW-DF2": 0.44}, {"member": "Mg", "note": "Its flat form's atoms differ in height by 1.0 Å, so that form isn't a level layer. A reacted structure lies 1.0 eV lower in r²SCAN+rVV10. Its own record lists doubts.", "r²SCAN+rVV10": 0.33, "PBEsol": 0.27, "rev-vdW-DF2": 0.17}, {"member": "Sb", "note": "Its flat form's atoms differ in height by 1.0 Å, so that form isn't a level layer. Its own record lists doubts.", "r²SCAN+rVV10": 2.01, "PBEsol": 1.67, "rev-vdW-DF2": 1.9}, {"member": "Sn", "note": "Its flat form's atoms differ in height by 0.9 Å, so that form isn't a level layer. A reacted structure lies 0.6 eV lower in r²SCAN+rVV10. Its own record lists doubts.", "r²SCAN+rVV10": 1.55, "PBEsol": 1.17, "rev-vdW-DF2": 1.44}, {"member": "Zn", "note": "Its own record lists doubts.", "r²SCAN+rVV10": 0.25, "PBEsol": 0.24}], "agreement": {"margin": 0.04, "all methods": {"on_each_member's_sign": {"agree": 8, "disagree": 0}, "on_each_pair's_order": {"agree": 25, "disagree": 1, "too_close_to_tell": 2}}, "PBEsol against r²SCAN+rVV10": {"on_each_member's_sign": {"agree": 8, "disagree": 0}, "on_each_pair's_order": {"agree": 26, "disagree": 1, "too_close_to_tell": 1}, "mean_difference": -0.143, "mean_absolute_difference_as_percent_of_the_mean_size": 19.8, "mean_absolute_difference_in_changes_between_members_as_percent_of_their_mean_size": 27.3}, "rev-vdW-DF2 against r²SCAN+rVV10": {"on_each_member's_sign": {"agree": 7, "disagree": 0}, "on_each_pair's_order": {"agree": 19, "disagree": 0, "too_close_to_tell": 2}, "mean_difference": -0.04, "mean_absolute_difference_as_percent_of_the_mean_size": 11.1, "mean_absolute_difference_in_changes_between_members_as_percent_of_their_mean_size": 18.1}}}, {"quantity": "energy per atom over the bulk metal, in eV", "methods_and_checks": ["Slab DFT in our DFT code, on the lowest flat and heaped clusters that a search with learned potentials and DFT found. Each semilocal method relaxed those, and any hybrid's or VASP's values are single points. A positive binding is a gain. One that breaks or much stretches a bond of the slab counts as reacted, and is used only where no other was found, or where most clusters react. A cluster is heaped if an atom sits on top of others, or stands over 1.2 Å above one and clearly further from the slab, so an upright one counts. Any other is called flat, and can be tilted, puckered or even three-dimensional. Either may be a saddle. This method missed our own marks against measurements. In r²SCAN+rVV10, dimers' binding on metals had a median error of 47% (0.09 eV; always guessing the measured median gives 34%), too strong in 6 of 14, with the right sign in 10 of 11 changes over 0.1 eV. Lone atoms' binding, nearly all on metals, had a median error of 26% (0.53 eV; always guessing the measured median gives 15%), too strong in 21 of 26, with the right sign in 48 of 62 changes over 0.1 eV. Whether the flat cluster of six is the lower gave the observed wetting in 50 of 59 pairs, and wrongly said 'wets' in 9 and 'does not wet' in 0, while guessing that metals alone are wetted gets 50. No nitride, silica or passivated face was among these. The search can miss a form's lowest cluster, and the slab, its mesh or a sheet's cell can be too small. A search of twice the effort from another seed, on 25 random pairs whose surface mostly stays intact, ended over 0.1 eV lower for 8 of 129 structures and as much higher for 1 (by at most 1.2 eV, or 11% of that one's binding against free atoms). It found 6 forms that the first hadn't, and missed 3. With a denser mesh (and a metal one layer thicker) or a wider sheet, the binding per atom of 12 clusters of four against free atoms moved by at most 0.09 eV (2%). Heaped less flat moved by at most 0.11 eV (10% of its mean size), but for one case whose new search missed the lowest heap, by 2.0 eV."], "members": [{"member": "Ag", "note": "Its own record lists doubts.", "r²SCAN+rVV10": 1.3, "PBEsol": 1.06, "rev-vdW-DF2": 1.17}, {"member": "Cu", "note": "A reacted structure lies 1.2 eV lower in r²SCAN+rVV10. In PBEsol a structure is from another search. Its own record lists doubts.", "r²SCAN+rVV10": 1.29, "PBEsol": 1.13, "rev-vdW-DF2": 1.17}, {"member": "Mg", "note": "Its flat form's atoms differ in height by 1.0 Å, so that form isn't a level layer. A reacted structure lies 1.0 eV lower in r²SCAN+rVV10. Its own record lists doubts.", "r²SCAN+rVV10": 1.2, "PBEsol": 0.95, "rev-vdW-DF2": 0.96}, {"member": "Zn", "note": "Its own record lists doubts.", "r²SCAN+rVV10": 1.16, "PBEsol": 0.98}], "agreement": {"margin": 0.04, "all methods": {"on_each_member's_sign": {"agree": 4, "disagree": 0}, "on_each_pair's_order": {"agree": 4, "disagree": 0, "too_close_to_tell": 2}}, "PBEsol against r²SCAN+rVV10": {"on_each_member's_sign": {"agree": 4, "disagree": 0}, "on_each_pair's_order": {"agree": 4, "disagree": 0, "too_close_to_tell": 2}, "mean_difference": -0.208, "mean_absolute_difference_as_percent_of_the_mean_size": 16.8, "mean_absolute_difference_in_changes_between_members_as_percent_of_their_mean_size": 64.7}, "rev-vdW-DF2 against r²SCAN+rVV10": {"on_each_member's_sign": {"agree": 3, "disagree": 0}, "on_each_pair's_order": {"agree": 2, "disagree": 0, "too_close_to_tell": 1}, "mean_difference": -0.163, "mean_absolute_difference_as_percent_of_the_mean_size": 12.9, "mean_absolute_difference_in_changes_between_members_as_percent_of_their_mean_size": 120.0}}}]}